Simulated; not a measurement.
{"title": "A molecule breaks one of a surface atom's bonds (the etchant: F₂; the proton's relay: none; the surface: 4H-SiC(0001), with one F on each top Si atom; the site: 1; the bond: to *C (a back bond); the atom's end groups: F₃; the atom's bonds to the solid: 1; the earlier steps: 2 × F₂)", "sort": "a molecule breaks one of a surface atom's bonds", "series": [{"series": "A molecule breaks one of a surface atom's bonds (the proton's relay: none; the surface: 4H-SiC(0001), with one F on each top Si atom; the site: 1; the bond: to *C (a back bond); the atom's end groups: F₃; the atom's bonds to the solid: 1; the earlier steps: 2 × F₂)", "what_changes": "the etchant", "here": "F₂"}, {"series": "A molecule breaks one of a surface atom's bonds (the etchant: F₂; the proton's relay: none; the atom's end groups: F₃; the atom's bonds to the solid: 1; the earlier steps: 2 × F₂; the kind of bond: one to the solid)", "what_changes": "the surface and its site", "here": "4H-SiC(0001), with one F on each top Si atom; site 1; (*C)SiF₃; bond to *C (a back bond)"}, {"series": "A molecule breaks one of a surface atom's bonds (the etchant: F₂; the proton's relay: none; the surface: 4H-SiC(0001), with one F on each top Si atom; the site: 1; the atom's end groups at first: F; the kind of bond: one to the solid; the earlier steps' gas: F₂)", "what_changes": "the number of earlier steps on that atom", "here": "2, (*C)SiF₃, bond to *C (a back bond)"}], "method": "The structures were to be converged with r²SCAN+rVV10 on a slab, in VASP 6.6.1, after any search for them with a learned potential.", "no_result": "The step wasn't searched, since the product of the earlier step (*C)₃SiF + F₂(g) → (*C)₂SiF₂ + *CF rearranged as it relaxed. ", "run_times": ["r²SCAN+rVV10 relaxation in VASP, with the learned potential PET-MAD choosing the steps, 2 runs (120 atoms): 373 to 444 s each on 16 vCPUs (AMD EPYC).", "r²SCAN+rVV10 single point in VASP, after a rough start in RPBE, 4 runs (120 to 122 atoms): 179 to 358 s each on 32 vCPUs (AMD EPYC).", "search for the lowest product with the learned potential PET-MAD and D3(BJ), 2 runs (122 atoms): 381 to 435 s each on 16 vCPUs (AMD EPYC).", "r²SCAN+rVV10 relaxation of a molecule in VASP, with the learned potential PET-MAD choosing the steps (2 atoms): 123 s on 8 vCPUs (AMD EPYC).", "r²SCAN+rVV10 single point of a molecule in VASP, after a rough start in RPBE (2 atoms): 95 s on 8 vCPUs (AMD EPYC).", "r²SCAN+rVV10 relaxation in VASP, with the learned potential PET-MAD choosing the steps, 2 runs (122 atoms): 221 to 308 s each on 32 vCPUs (AMD EPYC, Intel Xeon)."]}